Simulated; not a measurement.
{"property": "segregation of a dopant, solute or vacancy to a planar fault", "host": "ZnS", "host_structure": "zinc-blende", "fault": "intrinsic stacking fault on (1 1 1)", "guest": "Co on a site of Zn, neutral", "series": ["Guests on sites of Zn at the intrinsic stacking fault on (1 1 1) in zinc-blende ZnS"], "definition": "A segregation energy is that of the cell with the guest at a site, less that with it at the reference, 12.1 Å from the fault's middle. A negative one means that the fault binds the guest. The record is for this charge alone, which needn't be the stable one.", "method": "r²SCAN, with plane waves and PAW, in a fixed periodic cell of 192 sites, in which the faults lie 25 Å apart and the guest 13.2 Å from its images. The learned potential PET-MAD, which knows no charge, relaxed 24 starts, with the guest or its neighbours pushed off each site. r²SCAN relaxed every atom, from each ideal site, shaken and without symmetry. The plane waves faded out smoothly about a cutoff of 510 eV, with Gaussian smearing of 0.01 eV, and energies are taken to zero width. The k-mesh was 2×2×1, shifted off Γ. The DFT code's search for lower electronic states ran on each final structure, and included magnetic ones. HSE06 and PBEsol repeated the main sites as single points on r²SCAN's structures, at 390 and 390 eV. The structures were scaled by 0.994 for PBEsol, which brings the pure host to that functional's own volume. There is no spin–orbit coupling, and no vibration or temperature. Neighbours are listed out to 2.85 Å, or to 1.22 times the nearest one's distance if that is more.", "known_errors": "No segregation energy has been checked against a measurement. Wider or longer cells moved ten guests' energies by 0.003 eV (3%) on average, and at most by 0.019. A search with about three times the starts, and harder shakes, changed one of 32 cases drawn at random by over 0.01 eV: an interstitial H, by 0.08. None of those guests had a lone pair.", "segregation_energy_on_the_site_nearest_the_fault's_middle_eV": {"r2SCAN": 0.026, "HSE06": 0.015, "PBEsol": 0.043}, "agreement": "The methods agree on the sign. They span 0.028, or 100% of their mean size.", "lowest_site_near_the_fault": {"height_ang": -5.85, "segregation_energy_eV": {"r2SCAN": 0.001, "HSE06": 0.0, "PBEsol": 0.002}}, "sites": [{"height_ang": 0.39, "segregation_energy_eV": {"r2SCAN": 0.026, "HSE06": 0.015, "PBEsol": 0.043}, "r2SCAN": {"without_the_guest": {"stacking": "hexagonal", "neighbours_ang": "4 S at 2.337", "bader_charge_e": 0.98}, "neighbours_ang": "3 S at 2.302, 1 S at 2.314", "move_off_the_site_ang": 0.01, "bader_charge_e": 0.97, "moment_muB": 2.47, "gap_on_a_mesh_that_misses_the_band_edges_eV": 2.16}}, {"height_ang": -2.73, "segregation_energy_eV": {"r2SCAN": 0.019, "HSE06": 0.013, "PBEsol": 0.03}, "r2SCAN": {"without_the_guest": {"stacking": "hexagonal", "neighbours_ang": "4 S at 2.337", "bader_charge_e": 0.97}, "neighbours_ang": "3 S at 2.301, 1 S at 2.313", "move_off_the_site_ang": 0.01, "bader_charge_e": 0.97, "moment_muB": 2.47, "gap_on_a_mesh_that_misses_the_band_edges_eV": 2.16}}, {"height_ang": 3.51, "segregation_energy_eV": {"r2SCAN": 0.007}, "r2SCAN": {"without_the_guest": {"stacking": "cubic", "neighbours_ang": "4 S at 2.334", "bader_charge_e": 0.97}, "neighbours_ang": "4 S at 2.302", "move_off_the_site_ang": 0.0, "bader_charge_e": 0.97, "moment_muB": 2.47, "gap_on_a_mesh_that_misses_the_band_edges_eV": 2.18}}, {"height_ang": -5.85, "segregation_energy_eV": {"r2SCAN": 0.001, "HSE06": 0.0, "PBEsol": 0.002}, "r2SCAN": {"without_the_guest": {"stacking": "cubic", "neighbours_ang": "4 S at 2.334", "bader_charge_e": 0.97}, "neighbours_ang": "4 S at 2.301", "move_off_the_site_ang": 0.0, "bader_charge_e": 0.96, "moment_muB": 2.46, "gap_on_a_mesh_that_misses_the_band_edges_eV": 2.18}}, {"height_ang": 9.73, "segregation_energy_eV": {"r2SCAN": 0.0}, "r2SCAN": {"without_the_guest": {"stacking": "cubic", "neighbours_ang": "4 S at 2.334", "bader_charge_e": 0.97}, "neighbours_ang": "4 S at 2.301", "move_off_the_site_ang": 0.0, "bader_charge_e": 0.96, "moment_muB": 2.46, "gap_on_a_mesh_that_misses_the_band_edges_eV": 2.19}}, {"height_ang": -12.07, "role": "the reference", "stands_at_eV": 0.0, "r2SCAN": {"without_the_guest": {"stacking": "cubic", "neighbours_ang": "4 S at 2.334", "bader_charge_e": 0.97}, "neighbours_ang": "4 S at 2.301", "move_off_the_site_ang": 0.0, "bader_charge_e": 0.96, "moment_muB": 2.46, "gap_on_a_mesh_that_misses_the_band_edges_eV": 2.19}}], "change_in_the_fault's_energy_for_each_percent_of_those_sites_mJ_per_m2": {"about": "It's an estimate for dilute guests spread at random, with no segregation. One part sums the energies on the 4 atomic planes of Zn nearest the fault, and is uncertain by about 0.3, from the reference alone. The other is from the fault's own stress, as each per cent changes the lattice by −0.018%, taken as alike along all axes.", "r2SCAN": 0.6, "its_parts": {"from_the_sites": 0.7, "from_the_lattice": 0.0}}, "relaxation_volume_at_the_reference_from_the_cell's_pressure_r2SCAN_ang3": -2.1, "clean_fault_r2SCAN": {"energy_mJ_per_m2": 12.4, "expansion_along_the_normal_ang": 0.019, "volume_for_each_site_ang3": 19.59}, "perfect_crystal_r2SCAN": {"space_group": "F-43m (216)", "unstrained_cell_to_which_the_indices_refer": {"a_ang": 5.39, "b_ang": 5.39, "c_ang": 5.39, "alpha": 90.0, "beta": 90.0, "gamma": 90.0}, "bulk_modulus_at_fixed_shape_and_sites_GPa": 79, "unstrained_gap_eV": 2.71}, "structures_r2SCAN": {"about": "The atoms are those nearest the guest, in Å from it, with z along the fault's normal.", "cell_ang": [[11.435, -6.602, 0.0], [0.0, 13.203, 0.0], [0.0, 0.0, 24.915]], "at_a_height_of_0.39_ang": ["Co 0.000 0.000 0.000", "S -1.881 -1.086 -0.762", "S 0.000 2.173 -0.762", "S 1.881 -1.086 -0.762", "S 0.000 0.000 2.314", "Zn -1.903 -1.099 -3.103", "Zn 0.000 2.198 -3.103", "Zn 1.903 -1.099 -3.103", "Zn 1.902 3.295 0.012", "Zn 3.804 0.000 0.012", "Zn -1.902 -3.294 0.012", "Zn 1.902 -3.294 0.012", "Zn -3.804 0.000 0.012", "Zn -1.902 3.294 0.012", "Zn -1.899 -1.096 3.122", "Zn 0.000 2.192 3.122", "Zn 1.898 -1.096 3.122", "S 0.000 0.000 -3.895"], "at_the_reference": ["Co 0.000 0.000 0.000", "S 0.000 0.000 2.300", "S 1.879 1.085 -0.766", "S 0.000 -2.169 -0.766", "S -1.879 1.085 -0.766", "Zn 1.902 1.098 -3.103", "Zn -1.900 -1.097 3.105", "Zn 1.900 -1.097 3.105", "Zn 0.000 -2.196 -3.103", "Zn 0.000 2.194 3.105", "Zn -1.902 1.098 -3.103", "Zn 1.903 3.293 -0.001", "Zn 3.803 0.001 -0.001", "Zn -1.901 -3.294 -0.001", "Zn 1.901 -3.294 -0.001", "Zn -3.803 0.001 -0.001", "Zn -1.903 3.293 -0.001"]}, "run_times": ["r²SCAN relaxation of the perfect crystal, in the DFT code (2 atoms): 7 s on 8 vCPUs (AMD EPYC).", "r²SCAN relaxation of a fault, with single points of it and of the perfect crystal, in the DFT code (16 atoms): 29 s on 16 vCPUs (AMD EPYC).", "a search of a guest's sites and forms on the learned potential PET-MAD (192 atoms): 97 s on 16 vCPUs (AMD EPYC).", "r²SCAN runs of the wide cell without a guest, in the DFT code, 2 runs (192 atoms): 47 to 81 s each on 16 vCPUs (AMD EPYC, AMD EPYC 9755).", "r²SCAN relaxation and single point of a guest at one site, in the DFT code, 6 runs (192 atoms): 641 to 4,839 s each on 16 vCPUs (AMD EPYC, Intel Xeon).", "HSE06 single points on r²SCAN's structures, in the DFT code (192 atoms): 107 s on one H100.", "PBEsol search for the perfect crystal's volume, in the DFT code (2 atoms): 4 s on 8 vCPUs (AMD EPYC).", "PBEsol single points on r²SCAN's structures, in the DFT code, 4 runs (192 atoms): 323 to 582 s each on 16 vCPUs (AMD EPYC 9755, Intel Xeon)."]}